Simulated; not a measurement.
{"formula": "Rb3AgTe2", "space_group": "R-3c", "property": "Bader charges", "method": {"name": "r²SCAN+rVV10, with Bader's analysis of the density", "program": "our DFT code", "known_error": "In our tests on over 100 crystals, our DFT code's and VASP's mean charges of an element differed by 0.01 e in the median, and by about 0.3 e at most, in perchlorates, where our DFT code's match a calculation with all the electrons."}, "notes": ["A Bader charge is not an oxidation state: in a salt it's usually smaller, and in an alloy it also counts how the atoms share the space.", "Our own script averages the atoms' charges, and gives any maximum of the density on a bond between two like atoms of a non-metal or metalloid to those atoms.", "The values leave out spin–orbit coupling.", "The remaining notes are on the crystal's structure and ground state.", "r²SCAN+rVV10 puts Cu's and Ag's filled d levels too high, so such a compound's gap is typically 0.6 to 1.1 eV too narrow, and can close.", "With spin–orbit coupling a gap in r²SCAN+rVV10 is usually too narrow, so it needn't be nearer the real one than the gap without."], "structure": {"cell": {"a": 9.766, "c": 19.964}, "sites": [["Rb", "18e", 0.2869, 0, 0.25], ["Ag", "6b", 0, 0, 0], ["Te", "12c", 0, 0, 0.1312]], "relaxed_in": "r²SCAN+rVV10", "starting_structure": "a guess, made by putting other elements into a known structure and scaling its cell"}, "values": {"mean_charges_e": {"Rb": 0.78, "Ag": -0.13, "Te": -1.1}, "mean_basin_volumes_Å3": {"Rb": 33.1, "Ag": 38.8, "Te": 61.8}}, "ground_state": {"method": "r²SCAN+rVV10", "program": "our DFT code", "energy_above_hull_meV_per_atom": 40, "magnetic_order": "none"}, "notes_on_the_results": {"notes": ["The basins leave out 5% of the cell, where the density is under 0.001 electrons per bohr³."]}, "run_times": {"this_property": ["Our DFT code, r²SCAN+rVV10 single point with Bader charges (12 atoms, 80 k-points): 32 s on 4 vCPUs (AMD EPYC)."]}}